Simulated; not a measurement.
{"series": "On β-ZrF₄(-111), one Zr atom takes one CO after another", "what_changes": "their number", "about": "These values are gathered from the members' own records, and the series may have further members that aren't given here. A pair of members is compared in the methods that have both. The methods disagree on it if two put it in opposite orders, each by more than any stated margin, and it's otherwise too close to tell if one is within that margin. Signs are counted likewise. A percentage is null where the mean size is within the margin. Agreement between methods doesn't show that they're right.", "quantities": [{"quantity": "the energy to take up the last ligand, in eV", "methods_and_checks": ["A model of a step in thermal atomic layer etching. Materials and reagents are varied systematically, so this pair needn't be a known or workable etch. Each value is the energy of its equation's right side less the left, so a large positive one is a very unfavourable step. What isn't in square brackets is a gas. Each gas is the one written molecule, though some would condense or form dimers, as those of Al and Ga do strongly. Plane-wave PAW DFT, with no zero-point terms. Learned potentials proposed the structures, r²SCAN+rVV10 converged them, and any other method is a single point on those. RPBE has no dispersion term, so can put a state that dispersion binds, as it does a large adsorbed molecule, far too high. This sort of step hasn't been checked against measurements on surfaces. With two or more ligands on the atom, one search alone can miss a far lower form. "], "members": [{"member": "1", "note": "[surface] + CO → [Zr with 1 CO].", "r²SCAN+rVV10": -0.27, "HSE06-D3(BJ)": -0.2, "rev-vdW-DF2": -0.16, "RPBE": 0.19, "ωB97M-V": -0.21}, {"member": "2", "note": "[Zr with 1 CO] + CO → [Zr with 2 CO].", "r²SCAN+rVV10": -0.23, "HSE06-D3(BJ)": -0.15, "rev-vdW-DF2": -0.13, "RPBE": 0.28, "ωB97M-V": -0.17}], "agreement": {"margin": 0.03, "all methods but RPBE": {"on_each_member's_sign": {"agree": 2, "disagree": 0}, "on_each_pair's_order": {"agree": 0, "disagree": 0, "too_close_to_tell": 1}}, "all methods": {"on_each_member's_sign": {"agree": 0, "disagree": 2}, "on_each_pair's_order": {"agree": 0, "disagree": 0, "too_close_to_tell": 1}}, "HSE06-D3(BJ) against r²SCAN+rVV10": {"on_each_member's_sign": {"agree": 2, "disagree": 0}, "on_each_pair's_order": {"agree": 1, "disagree": 0}, "mean_difference": 0.075, "mean_absolute_difference_as_percent_of_the_mean_size": 30.0, "mean_absolute_difference_in_changes_between_members_as_percent_of_their_mean_size": 25.0}, "rev-vdW-DF2 against r²SCAN+rVV10": {"on_each_member's_sign": {"agree": 2, "disagree": 0}, "on_each_pair's_order": {"agree": 0, "disagree": 0, "too_close_to_tell": 1}, "mean_difference": 0.105, "mean_absolute_difference_as_percent_of_the_mean_size": 42.0, "mean_absolute_difference_in_changes_between_members_as_percent_of_their_mean_size": 25.0}, "ωB97M-V against r²SCAN+rVV10": {"on_each_member's_sign": {"agree": 2, "disagree": 0}, "on_each_pair's_order": {"agree": 1, "disagree": 0}, "mean_difference": 0.06, "mean_absolute_difference_as_percent_of_the_mean_size": 24.0, "mean_absolute_difference_in_changes_between_members_as_percent_of_their_mean_size": 0.0}, "RPBE against r²SCAN+rVV10": {"on_each_member's_sign": {"agree": 0, "disagree": 2}, "on_each_pair's_order": {"agree": 1, "disagree": 0}, "mean_difference": 0.485, "mean_absolute_difference_as_percent_of_the_mean_size": 194.0, "mean_absolute_difference_in_changes_between_members_as_percent_of_their_mean_size": 125.0}}}, {"quantity": "the energy for the atom to leave with its ligands, in eV", "methods_and_checks": ["A model of a step in thermal atomic layer etching. Materials and reagents are varied systematically, so this pair needn't be a known or workable etch. Each value is the energy of its equation's right side less the left, so a large positive one is a very unfavourable step. What isn't in square brackets is a gas. Each gas is the one written molecule, though some would condense or form dimers, as those of Al and Ga do strongly. Plane-wave PAW DFT, with no zero-point terms. Learned potentials proposed the structures, r²SCAN+rVV10 converged them, and any other method is a single point on those. RPBE has no dispersion term, so can put a state that dispersion binds, as it does a large adsorbed molecule, far too high. This sort of step hasn't been checked against measurements on surfaces. With two or more ligands on the atom, one search alone can miss a far lower form. "], "members": [{"member": "1", "note": "[Zr with 1 CO] → [vacancy] + ZrF₄(CO).", "r²SCAN+rVV10": 2.67, "HSE06-D3(BJ)": 2.32, "rev-vdW-DF2": 1.92, "RPBE": 0.23, "ωB97M-V": 2.65}, {"member": "2", "note": "[Zr with 2 CO] → [vacancy] + ZrF₄(CO)₂.", "r²SCAN+rVV10": 2.62, "HSE06-D3(BJ)": 2.24, "rev-vdW-DF2": 1.84, "RPBE": -0.08, "ωB97M-V": 2.58}], "agreement": {"margin": 0.03, "all methods but RPBE": {"on_each_member's_sign": {"agree": 2, "disagree": 0}, "on_each_pair's_order": {"agree": 1, "disagree": 0}}, "all methods": {"on_each_member's_sign": {"agree": 1, "disagree": 1}, "on_each_pair's_order": {"agree": 1, "disagree": 0}}, "HSE06-D3(BJ) against r²SCAN+rVV10": {"on_each_member's_sign": {"agree": 2, "disagree": 0}, "on_each_pair's_order": {"agree": 1, "disagree": 0}, "mean_difference": -0.365, "mean_absolute_difference_as_percent_of_the_mean_size": 13.8, "mean_absolute_difference_in_changes_between_members_as_percent_of_their_mean_size": 60.0}, "rev-vdW-DF2 against r²SCAN+rVV10": {"on_each_member's_sign": {"agree": 2, "disagree": 0}, "on_each_pair's_order": {"agree": 1, "disagree": 0}, "mean_difference": -0.765, "mean_absolute_difference_as_percent_of_the_mean_size": 28.9, "mean_absolute_difference_in_changes_between_members_as_percent_of_their_mean_size": 60.0}, "ωB97M-V against r²SCAN+rVV10": {"on_each_member's_sign": {"agree": 2, "disagree": 0}, "on_each_pair's_order": {"agree": 1, "disagree": 0}, "mean_difference": -0.03, "mean_absolute_difference_as_percent_of_the_mean_size": 1.1, "mean_absolute_difference_in_changes_between_members_as_percent_of_their_mean_size": 40.0}, "RPBE against r²SCAN+rVV10": {"on_each_member's_sign": {"agree": 1, "disagree": 1}, "on_each_pair's_order": {"agree": 1, "disagree": 0}, "mean_difference": -2.57, "mean_absolute_difference_as_percent_of_the_mean_size": 97.2, "mean_absolute_difference_in_changes_between_members_as_percent_of_their_mean_size": 520.0}}}, {"quantity": "the energy of the whole removal from this site, in eV", "methods_and_checks": ["A model of a step in thermal atomic layer etching. Materials and reagents are varied systematically, so this pair needn't be a known or workable etch. Each value is the energy of its equation's right side less the left, so a large positive one is a very unfavourable step. What isn't in square brackets is a gas. Each gas is the one written molecule, though some would condense or form dimers, as those of Al and Ga do strongly. Plane-wave PAW DFT, with no zero-point terms. Learned potentials proposed the structures, r²SCAN+rVV10 converged them, and any other method is a single point on those. RPBE has no dispersion term, so can put a state that dispersion binds, as it does a large adsorbed molecule, far too high. This sort of step hasn't been checked against measurements on surfaces. With two or more ligands on the atom, one search alone can miss a far lower form. "], "members": [{"member": "1", "note": "[surface] + CO → [vacancy] + ZrF₄(CO).", "r²SCAN+rVV10": 2.4, "HSE06-D3(BJ)": 2.12, "rev-vdW-DF2": 1.75, "RPBE": 0.42, "ωB97M-V": 2.44}, {"member": "2", "note": "[surface] + 2 CO → [vacancy] + ZrF₄(CO)₂.", "r²SCAN+rVV10": 2.12, "HSE06-D3(BJ)": 1.89, "rev-vdW-DF2": 1.54, "RPBE": 0.39, "ωB97M-V": 2.2}], "agreement": {"margin": 0.03, "all methods but RPBE": {"on_each_member's_sign": {"agree": 2, "disagree": 0}, "on_each_pair's_order": {"agree": 1, "disagree": 0}}, "all methods": {"on_each_member's_sign": {"agree": 2, "disagree": 0}, "on_each_pair's_order": {"agree": 0, "disagree": 0, "too_close_to_tell": 1}}, "HSE06-D3(BJ) against r²SCAN+rVV10": {"on_each_member's_sign": {"agree": 2, "disagree": 0}, "on_each_pair's_order": {"agree": 1, "disagree": 0}, "mean_difference": -0.255, "mean_absolute_difference_as_percent_of_the_mean_size": 11.3, "mean_absolute_difference_in_changes_between_members_as_percent_of_their_mean_size": 17.9}, "rev-vdW-DF2 against r²SCAN+rVV10": {"on_each_member's_sign": {"agree": 2, "disagree": 0}, "on_each_pair's_order": {"agree": 1, "disagree": 0}, "mean_difference": -0.615, "mean_absolute_difference_as_percent_of_the_mean_size": 27.2, "mean_absolute_difference_in_changes_between_members_as_percent_of_their_mean_size": 25.0}, "ωB97M-V against r²SCAN+rVV10": {"on_each_member's_sign": {"agree": 2, "disagree": 0}, "on_each_pair's_order": {"agree": 1, "disagree": 0}, "mean_difference": 0.06, "mean_absolute_difference_as_percent_of_the_mean_size": 2.7, "mean_absolute_difference_in_changes_between_members_as_percent_of_their_mean_size": 14.3}, "RPBE against r²SCAN+rVV10": {"on_each_member's_sign": {"agree": 2, "disagree": 0}, "on_each_pair's_order": {"agree": 0, "disagree": 0, "too_close_to_tell": 1}, "mean_difference": -1.85, "mean_absolute_difference_as_percent_of_the_mean_size": 82.1, "mean_absolute_difference_in_changes_between_members_as_percent_of_their_mean_size": 89.3}}}, {"quantity": "the energy of the whole removal from the bulk crystal, in eV", "methods_and_checks": ["A model of a step in thermal atomic layer etching. Materials and reagents are varied systematically, so this pair needn't be a known or workable etch. Each value is the energy of its equation's right side less the left, so a large positive one is a very unfavourable step. What isn't in square brackets is a gas. Each gas is the one written molecule, though some would condense or form dimers, as those of Al and Ga do strongly. Plane-wave PAW DFT, with no zero-point terms. Learned potentials proposed the structures, r²SCAN+rVV10 converged them, and any other method is a single point on those. RPBE has no dispersion term, so can put a state that dispersion binds, as it does a large adsorbed molecule, far too high. This sort of step hasn't been checked against measurements on surfaces. With two or more ligands on the atom, one search alone can miss a far lower form. "], "members": [{"member": "1", "note": "[Zr's share of the crystal] + CO → ZrF₄(CO).", "r²SCAN+rVV10": 2.25, "HSE06-D3(BJ)": 1.99, "rev-vdW-DF2": 1.62, "RPBE": 0.27, "ωB97M-V": 2.32}, {"member": "2", "note": "[Zr's share of the crystal] + 2 CO → ZrF₄(CO)₂.", "r²SCAN+rVV10": 1.97, "HSE06-D3(BJ)": 1.76, "rev-vdW-DF2": 1.41, "RPBE": 0.24, "ωB97M-V": 2.08}], "agreement": {"margin": 0.03, "all methods but RPBE": {"on_each_member's_sign": {"agree": 2, "disagree": 0}, "on_each_pair's_order": {"agree": 1, "disagree": 0}}, "all methods": {"on_each_member's_sign": {"agree": 2, "disagree": 0}, "on_each_pair's_order": {"agree": 0, "disagree": 0, "too_close_to_tell": 1}}, "HSE06-D3(BJ) against r²SCAN+rVV10": {"on_each_member's_sign": {"agree": 2, "disagree": 0}, "on_each_pair's_order": {"agree": 1, "disagree": 0}, "mean_difference": -0.235, "mean_absolute_difference_as_percent_of_the_mean_size": 11.1, "mean_absolute_difference_in_changes_between_members_as_percent_of_their_mean_size": 17.9}, "rev-vdW-DF2 against r²SCAN+rVV10": {"on_each_member's_sign": {"agree": 2, "disagree": 0}, "on_each_pair's_order": {"agree": 1, "disagree": 0}, "mean_difference": -0.595, "mean_absolute_difference_as_percent_of_the_mean_size": 28.2, "mean_absolute_difference_in_changes_between_members_as_percent_of_their_mean_size": 25.0}, "ωB97M-V against r²SCAN+rVV10": {"on_each_member's_sign": {"agree": 2, "disagree": 0}, "on_each_pair's_order": {"agree": 1, "disagree": 0}, "mean_difference": 0.09, "mean_absolute_difference_as_percent_of_the_mean_size": 4.3, "mean_absolute_difference_in_changes_between_members_as_percent_of_their_mean_size": 14.3}, "RPBE against r²SCAN+rVV10": {"on_each_member's_sign": {"agree": 2, "disagree": 0}, "on_each_pair's_order": {"agree": 0, "disagree": 0, "too_close_to_tell": 1}, "mean_difference": -1.85, "mean_absolute_difference_as_percent_of_the_mean_size": 87.9, "mean_absolute_difference_in_changes_between_members_as_percent_of_their_mean_size": 89.3}}}]}